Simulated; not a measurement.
{"material": "amorphous As₃₈Ge₂₂Se₂₈.₄Te₁₁.₆", "family": "chalcogenide glasses", "design": {"Ge": 22, "As": 38, "Sb": 0, "Si": 0, "Ga": 0, "chalcogens": {"Se": 71, "Te": 29}}, "nominal_atomic_percent": {"As": 38, "Ge": 22, "Se": 28.4, "Te": 11.6}, "method": "One small cell of this glass, which a learned potential quenched from the melt. r²SCAN-D3 in the DFT code relaxed the atoms without spin, in a cell whose volume the potential had set, and HSE06 was run on the result. A gap lies between a cell's highest filled and lowest empty levels at Γ. The gap without tail states leaves about four orbitals per hundred atoms out of each band. The formation energy is from the elements' crystals, with no correction. The quench is many orders of magnitude faster than any real melt's, and the glass has no hydrogen or pores, so a deposited film may be denser or lighter. This composition may crystallise or unmix when it is really melted. In tests r²SCAN-D3 lowered the potential's resting cells by 20 to 75 meV/atom, so the potential's structures are approximate.", "check_against_measurements": "None of these values has been checked against measurements.", "atoms_in_the_cell": {"As": 30, "Ge": 17, "Se": 22, "Te": 9}, "shows_crystalline_order": false, "formation_energy_ev_per_atom": 0.002, "r2scan_gap_ev": 0.497, "r2scan_gap_without_tail_states_ev": 1.264, "hse06_gap_ev": 0.744, "hse06_gap_without_tail_states_ev": 1.634, "relaxation": {"converged": true, "steps": 33, "energy_change_ev": -4.078, "largest_force_left_ev_per_angstrom": 0.049}, "structure_from_the_learned_potential": {"cubic_cell_side_angstrom": 13.189, "positions_angstrom": {"As": [[2.141, 1.594, 5.483], [9.083, 10.008, 2.684], [4.852, 3.625, 3.628], [6.151, 5.765, 6.141], [11.066, 6.344, 8.381], [6.677, 8.586, 0.695], [2.966, 5.304, 3.714], [7.258, 9.374, 7.675], [11.536, 4.173, 9.609], [2.9, 8.87, 6.758], [7.565, 3.613, 6.691], [10.744, 0.168, 3.592], [10.172, 8.363, 9.661], [9.014, 1.773, 10.056], [9.752, 7.162, 6.369], [3.582, 2.785, 7.066], [4.305, 0.684, 12.669], [12.793, 3.095, 7.724], [7.999, 4.497, 8.988], [9.157, 8.532, 0.646], [3.573, 1.493, 3.429], [9.746, 9.429, 7.45], [6.04, 12.313, 11.751], [11.25, 11.747, 12.811], [0.22, 4.954, 11.054], [12.911, 4.938, 6.066], [7.702, 6.844, 7.693], [4.948, 2.487, 10.812], [9.786, 12.198, 1.624], [6.439, 6.846, 2.385]], "Ge": [[4.848, 5.686, 0.852], [5.779, 7.792, 4.596], [1.229, 3.709, 4.589], [10.575, 13.126, 6.949], [10.917, 5.001, 0.294], [1.345, 11.346, 1.142], [3.39, 12.133, 9.234], [12.186, 11.483, 4.264], [13.108, 7.64, 8.5], [6.725, 0.938, 10.168], [11.151, 4.129, 4.244], [3.4, 1.478, 9.178], [5.802, 1.847, 6.541], [9.251, 2.394, 12.48], [2.001, 0.252, 11.879], [8.381, 5.181, 2.176], [5.729, 4.802, 9.92]], "Se": [[2.531, 5.649, 1.381], [1.257, 11.565, 3.6], [1.39, 1.992, 10.364], [6.382, 0.056, 7.976], [9.053, 12.612, 5.183], [1.516, 11.512, 10.603], [11.129, 9.386, 3.848], [10.69, 6.063, 2.527], [6.9, 9.735, 5.33], [5.515, 3.441, 1.286], [0.566, 8.368, 6.34], [12.9, 2.967, 2.954], [0.651, 0.456, 0.599], [8.571, 4.799, 12.834], [10.752, 2.313, 6.705], [12.579, 11.967, 6.587], [11.493, 2.697, 0.02], [12.337, 9.43, 9.83], [5.052, 10.713, 10.238], [1.567, 6.37, 9.619], [12.126, 6.62, 12.269], [12.572, 9.987, 0.494]], "Te": [[7.872, 0.732, 0.835], [4.333, 5.996, 8.012], [5.746, 0.397, 4.349], [3.402, 8.657, 4.175], [3.002, 11.505, 6.741], [5.571, 6.783, 11.783], [9.13, 10.344, 11.945], [8.674, 3.026, 3.585], [9.894, 12.542, 9.396]]}}, "structure_relaxed_by_dft": {"cubic_cell_side_angstrom": 13.189, "positions_angstrom": {"As": [[2.477, 1.42, 5.318], [9.271, 9.573, 2.9], [5.077, 3.834, 3.754], [5.294, 5.536, 7.412], [10.782, 6.418, 7.688], [6.804, 8.984, 1.003], [3.044, 5.264, 3.799], [6.529, 9.621, 7.733], [11.377, 4.509, 9.092], [2.862, 8.729, 6.29], [7.194, 3.969, 7.348], [10.464, 13.122, 3.567], [9.892, 8.038, 9.436], [9.076, 2.106, 10.064], [8.453, 7.747, 6.088], [3.684, 2.618, 7.076], [4.333, 0.551, 12.573], [12.465, 3.076, 7.357], [7.842, 4.25, 9.694], [9.176, 8.508, 0.636], [4.081, 1.59, 3.453], [9.08, 9.59, 7.639], [6.244, 12.124, 12.024], [10.854, 11.91, 13.157], [0.211, 5.131, 10.383], [12.92, 4.842, 5.691], [7.091, 7.183, 8.09], [5.118, 1.881, 10.692], [9.2, 11.853, 1.922], [6.54, 7.113, 2.596]], "Ge": [[4.889, 6.148, 1.025], [5.259, 7.395, 4.792], [1.385, 3.463, 4.433], [10.665, 12.996, 7.06], [11.334, 5.183, 0.175], [1.36, 11.065, 0.977], [3.547, 11.828, 9.168], [12.217, 11.499, 4.185], [12.787, 7.788, 7.911], [7.145, 0.579, 10.321], [11.616, 4.21, 3.682], [3.439, 1.186, 9.033], [6.007, 1.8, 6.847], [9.246, 2.746, 12.422], [2.031, 0.065, 11.685], [7.868, 5.009, 1.992], [5.946, 4.131, 11.284]], "Se": [[2.599, 5.765, 1.482], [1.205, 11.669, 3.408], [1.468, 1.815, 10.17], [6.776, 13.054, 8.034], [9.104, 12.269, 5.385], [1.621, 11.258, 10.429], [11.399, 9.231, 3.905], [11.8, 6.151, 2.277], [6.761, 9.383, 5.234], [5.77, 3.827, 1.212], [0.494, 8.585, 5.86], [13.109, 2.594, 2.764], [0.768, 0.233, 0.418], [8.883, 5.253, 12.921], [10.399, 2.182, 6.537], [12.745, 12.103, 6.458], [11.604, 2.866, 12.985], [11.955, 9.346, 9.48], [5.277, 10.625, 10.387], [1.369, 6.574, 8.888], [12.227, 6.733, 11.816], [12.337, 10.112, 0.321]], "Te": [[7.902, 1.188, 0.704], [4.233, 5.47, 9.875], [6.233, 0.6, 4.511], [3.396, 9.034, 3.76], [3.544, 11.239, 6.648], [5.553, 7.65, 12.207], [9.188, 10.327, 11.858], [9.062, 3.689, 3.976], [10.338, 12.555, 9.53]]}}, "run_times": ["a learned potential's quench at 0.5 K/ps in LAMMPS, 4 melts to a run, 4 runs (399 to 400 atoms): 7,471 to 8,885 s each on 4 vCPUs (AMD EPYC).", "a learned potential's quench of 6 small cells in LAMMPS (78 atoms): 320 s on 4 vCPUs (AMD EPYC).", "r²SCAN-D3 relaxation, 6 runs (78 to 80 atoms): 127 to 554 s each on 16 vCPUs (AMD EPYC, Intel Xeon).", "r²SCAN-D3 single point, 6 runs (78 to 80 atoms): 9 to 18 s each on 16 vCPUs (AMD EPYC).", "HSE06 single point, 6 runs (78 to 80 atoms): 30 to 54 s each on 16 vCPUs (AMD EPYC, Intel Xeon)."]}